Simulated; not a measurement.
{"formula": "V8MoRu2", "space_group": "C2/m", "property": "Bader charges", "method": {"name": "r²SCAN, with Bader's analysis of the density", "program": "our DFT code", "known_error": "In our tests on over 100 crystals, our DFT code's and VASP's mean charges of an element differed by 0.01 e in the median, and by about 0.3 e at most, in perchlorates, where our DFT code's match a calculation with all the electrons."}, "notes": ["Sites are numbered by element in the order of the structure's list, and are given only where an element's atoms differ by 0.05 e or more.", "A Bader charge is not an oxidation state: in a salt it's usually smaller, and in an alloy it also counts how the atoms share the space.", "Our own script averages the atoms' charges, and gives any maximum of the density on a bond between two like atoms of a non-metal or metalloid to those atoms.", "Electrons between the atoms, as in an electride, count as an atom's unless the density has a maximum there."], "structure": {"cell": {"a": 12.38, "b": 4.209, "c": 6.537, "beta": 120.22}, "sites": [["V", "4i", 0.0894, 0, 0.4534], ["V", "4i", 0.1818, 0, 0.9116], ["V", "4i", 0.3643, 0, 0.8201], ["V", "4i", 0.4512, 0, 0.2745], ["Mo", "2a", 0, 0, 0], ["Ru", "4i", 0.2747, 0, 0.3657]], "relaxed_in": "r²SCAN", "starting_structure": "a guess, made by putting other elements into another crystal's structure, and relaxing or resizing it with learned potentials"}, "values": {"mean_charges_e": {"V": 0.49, "Mo": -0.88, "Ru": -1.51}, "charges_of_unlike_sites_e": {"V1": 0.51, "V2": 0.44, "V3": 0.62, "V4": 0.39}, "mean_basin_volumes_Å3": {"V": 11.4, "Mo": 18.0, "Ru": 19.0}}, "ground_state": {"method": "r²SCAN", "program": "our DFT code", "energy_above_hull_meV_per_atom": 0, "magnetic_order": "none"}, "run_times": {"this_property": ["Our DFT code, r²SCAN single point with Bader charges (11 atoms, 640 k-points): 22 s on 16 vCPUs (AMD EPYC)."]}}